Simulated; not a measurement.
{"title": "Diffusion of Mo through hexagonal NbN, as an interstitial", "series": ["Guests in hexagonal NbN, between the sites", "Mo in conducting nitrides, between the sites"], "method": "Plane-wave PAW DFT in our DFT code, in a neutral periodic cell of the ideal crystal, of fixed size, at 0 K, with no zero-point energy or spin–orbit coupling. The learned potential PET-OMat-S 1.0 proposed starting structures, and gives none of the values. r²SCAN relaxed them with quicker settings: a 2×2×2 k-mesh, a smearing of 0.2 eV, coarser grids, larger cores for a host's late metals, and plane waves that fade out around 390 eV. r²SCAN's energies are single points at those structures, on a 6×6×6 mesh (interpolated from a coarser one) with that cutoff at 510 eV and a search for lower electronic and magnetic states, and are extrapolated from a smearing of 0.1 eV to none. PBEsol, RPBE and optB86b-vdW gave single points on the coarse mesh, with spin only where r²SCAN has moments and with those structures stretched to each one's own lattice, and take r²SCAN's correction for the mesh. HSE06 did likewise at r²SCAN's lattice, for r²SCAN's lowest form and highest saddle alone, though a hybrid on so coarse a mesh is unreliable in a conductor.", "search": "The potential found 21 forms and tried 86 paths between them. r²SCAN then made 24 relaxations, screened the saddles that could matter by single points, and made 14 climbing-image elastic bands, from bent starts. No saddle's vibrations were calculated. The search lets the guest push out a host atom that stays near, but adds no other defect to the ideal crystal. This is diffusion through the perfect lattice, while in a real film grain boundaries are often much faster.", "definitions": "The migration barrier is the highest saddle of the lowest path found on which the guest can travel without end, over the defect's lowest form. The highest saddle over the guest's own element is the solution energy plus the barrier. The guest comes from body-centred cubic Mo. A relaxation volume is by how much the defect would swell the crystal at a fixed shape (which the bulk modulus also assumes), and directions are on the conventional cell's three axes.", "known_errors": "Interstitials' barriers in compounds haven't been checked against measurements. In tests, a final mesh 1.6 times as dense moved 9 barriers by 0.01 eV on average (0.4% of their size, and 0.03 eV at most), and 21 vacancies' formation energies by 0.03 eV on average (1.4% of their size, and 0.13 eV at most). Cells of twice the size moved 14 barriers by 0.09 eV on average (3.0% of their size, and 0.39 eV at most), and 12 vacancies' formation energies by 0.07 eV on average (2.3% of their size, and 0.29 eV at most). VASP in our DFT code's place moved 7 barriers by 0.01 eV on average (0.3% of their size, and 0.02 eV at most), and 4 vacancies' formation energies by 0.01 eV on average (0.3% of their size, and 0.02 eV at most). The search can miss a lower path or form. Of 53 routes that a test searched again, twice as hard and with other potentials, 4 ended with a saddle or a resting form over 0.1 eV lower, and 2 with one that much higher, by up to 23% of the barrier. ", "host": {"name": "hexagonal NbN", "structure": "WC type", "space_group": "P-6m2 (187)", "r²SCAN lattice constants, Å": [2.953, 2.953, 2.876], "r²SCAN bulk modulus, GPa": 332, "supercell": "128 sites, at least 11.5 Å from their images", "formation energy, eV per atom": {"r²SCAN": -1.33, "PBEsol": -1.33, "RPBE": -0.95, "optB86b-vdW": -1.34}, "r²SCAN mean Bader charges, e": {"Nb": 1.59, "N": -1.59}, "r²SCAN chemical potentials, in eV from the pure elements'": {"Nb-rich": {"Nb": 0.0, "N": -2.66}, "N-rich": {"Nb": -2.66, "N": 0.0}}}, "values": {"migration barrier, eV": {"r²SCAN": 1.68, "PBEsol": 1.69, "RPBE": 1.8, "optB86b-vdW": 1.61, "HSE06": 1.86}, "solution energy, eV": {"r²SCAN": 12.02, "PBEsol": 11.79, "RPBE": 11.05, "optB86b-vdW": 11.69}, "highest saddle over the guest's own element, eV": {"r²SCAN": 13.7, "PBEsol": 13.48, "RPBE": 12.85, "optB86b-vdW": 13.31}, "directions": "That barrier is for travel along [0 0 1] or any equivalent.", "migration barrier in all three dimensions, eV": {"r²SCAN": 1.94, "PBEsol": 1.9, "RPBE": 2.08, "optB86b-vdW": 1.82}, "agreement": "r²SCAN, PBEsol, RPBE and optB86b-vdW put the migration barrier from 1.61 to 1.80 eV, a spread of 11% of r²SCAN's value."}, "rates": {"about": "Each is log₁₀ of a rate in s⁻¹, as ν exp(−E/kT) with that functional's energy. ν is 6.4 THz, the frequency in a sine-shaped well of the limiting hop's r²SCAN height, length and mass. That leaves out the entropy and the number of equivalent hops, which can add two or more decades, and an error of 0.1 eV is 0.75 decades at 400 °C.", "one interstitial's passages over the highest saddle": {"100 °C": {"r²SCAN": -9.8, "PBEsol": -10.1, "RPBE": -11.5, "optB86b-vdW": -9.0}, "400 °C": {"r²SCAN": 0.3, "PBEsol": 0.1, "RPBE": -0.6, "optB86b-vdW": 0.7}, "800 °C": {"r²SCAN": 4.9, "PBEsol": 4.9, "RPBE": 4.4, "optB86b-vdW": 5.2}}}, "the lowest form, in r²SCAN": {"form": "The guest lies off the sites, 1.0 Å from the nearest. Empty or shared sites: Nb (1.0 Å from the guest), Nb (3.8 Å from the guest). An atom of Nb (2.4 Å from the guest) lies off the sites, 2.0 Å from an atom of N. An atom of Nb (4.8 Å from the guest) lies off the sites, 1.94 Å from an atom of N.", "guest's nearest atoms' distances, Å": {"N": [1.9, 2.1, 2.11], "Nb": [2.26, 2.37]}, "guest's Bader charge, e": 0.63, "guest's Bader volume, Å³": 13.7, "guest's moment, μB": 0.0, "relaxation volume, Å³": 28.6, "atoms around the guest (x y z from it, Å)": "N 0.00 1.86 0.39; N -1.56 -1.28 0.60; N 1.57 -1.28 0.58; Nb 0.02 -0.69 2.15; Nb -0.01 -0.30 -2.35; Nb -1.49 2.35 -1.00; Nb 1.50 2.35 -1.00; N 0.00 1.72 -2.42; Nb -2.95 -0.32 -0.91; Nb 2.94 -0.32 -0.94; N 1.72 -1.31 -2.38; N -1.75 -1.33 -2.36; Nb -1.46 2.27 1.89; Nb 1.48 2.27 1.88; N -2.95 1.41 0.49; N 2.96 1.42 0.47; Nb 1.49 -2.87 -0.94; Nb -1.50 -2.87 -0.92"}, "the highest saddle, in r²SCAN": {"on a hop in which": "the guest moves 1.42 Å", "guest's nearest atoms' distances, Å": {"N": [1.85, 2.23, 2.39], "Nb": [2.17, 2.19]}, "guest's Bader charge, e": 0.6, "guest's Bader volume, Å³": 11.9, "guest's moment, μB": 0.0, "relaxation volume, Å³": 25.3, "atoms around the guest (x y z from it, Å)": "N -1.08 0.56 -1.39; Nb 1.16 1.68 0.72; Nb -0.94 -1.84 0.71; N -0.81 0.35 2.05; N 2.17 0.41 -0.91; N 0.66 -2.20 -0.91; Nb -2.28 1.22 0.46; Nb 2.21 -1.36 0.54; Nb 0.65 1.29 -2.40; Nb -0.86 -1.31 -2.39; N 2.23 0.38 2.05; N 0.70 -2.25 2.05; N 0.70 3.05 -0.95; N -2.34 -2.22 -0.94; Nb 2.12 -1.30 -2.34"}, "path": {"about": "Energies here are r²SCAN's with the quicker settings, over form A, which is the lowest with the final ones. These hops can be repeated without end, and each round advances the guest by 2.88 Å along [0 0 1] on average.", "forms": {"A": {"energy, eV": 0.0, "form": "The guest lies off the sites, 1.0 Å from the nearest. Empty or shared sites: Nb (1.0 Å from the guest), Nb (3.8 Å from the guest). An atom of Nb (2.4 Å from the guest) lies off the sites, 2.0 Å from an atom of N. An atom of Nb (4.8 Å from the guest) lies off the sites, 1.94 Å from an atom of N."}, "B": {"energy, eV": 0.03, "form": "The guest lies off the sites, 1.25 Å from the nearest. Empty or shared site: N (1.2 Å from the guest). An atom of N lies off the sites, 1.81 Å from the guest."}, "C": {"energy, eV": 1.38, "form": "The guest lies off the sites, 1.42 Å from the nearest."}}, "hops": [{"from": "B", "to": "C", "in which": "the guest moves 1.42 Å", "top, eV": 1.66}, {"from": "C", "to": "B", "in which": "the guest moves 1.42 Å", "top, eV": 1.66}]}, "run_times": ["r²SCAN relaxation of the perfect supercell, in our DFT code (128 atoms): 78 s on 16 vCPUs (AMD EPYC).", "r²SCAN single points at the full cutoff, on the fine mesh with a search for lower electronic states, and on the coarse mesh, in our DFT code, 5 runs (128 to 129 atoms): 542 to 1,118 s each on 16 vCPUs (AMD EPYC).", "single points in PBEsol, RPBE, optB86b-vdW, in our DFT code, 2 runs (128 to 129 atoms): 111 to 2,144 s each on 8 vCPUs (AMD EPYC, Intel Xeon).", "relaxations of a reference crystal or molecule in each functional, in our DFT code, 8 runs (1 to 2 atoms): 6 to 19 s each on 8 vCPUs (AMD EPYC).", "a search for forms and paths with the learned potential PET-OMat-S 1.0, which only proposes structures (129 atoms): 2,509 s on 8 vCPUs (AMD EPYC).", "a stretch of the search for the lowest path, which is many r²SCAN relaxations and elastic bands, in our DFT code, 4 runs (129 atoms): 2,481 to 3,215 s each on 16 vCPUs (AMD EPYC, Intel Xeon).", "single points in HSE06, in our DFT code (129 atoms): 52 s on one H200."]}